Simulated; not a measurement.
{"series": "Wet etching by two HF, with 3 further water molecules: Si–SiH₃, with OH or SiH₃ on the centre", "what_changes": "the number of SiH₃ groups on the centre", "about": "These values are gathered from the members' own records, and the series may have further members that aren't given here. A pair of members is compared in the methods that have both. The methods disagree on it if two put it in opposite orders, each by more than any stated margin, and it's otherwise too close to tell if one is within that margin. Signs are counted likewise. A percentage is null where the mean size is within the margin. Agreement between methods doesn't show that they're right.", "quantities": [{"quantity": "the free-energy barrier at 25 °C, in kJ/mol, as the largest rise from the separate reactants, their complex or an intermediate", "methods_and_checks": ["Each cluster is a free molecule, whose name gives the bond that breaks after a dash, or as atoms 1 and 2 of its SMILES, and one step's rate isn't a film's etch rate. The functionals' values are def2-TZVPD single points by PySCF 2.15.1, in SMD water unless another continuum is named, on B3LYP-D4's structures, which a learned potential proposed, and with B3LYP-D4's vibrations. Any CCSD(T) is Psi4 1.11's DLPNO, with MP2's correction to the basis limit and ωB97M-V's solvation. The separate reactants are the cluster alone, and the etchant with its waters, each at 1 mol/L but for water, which is pure. Every method's barrier is along the path whose top is the lowest found by ωB97M-V, though it may start from a minimum beside that path, and every method's highest free energy is on that same path, which needn't be the lowest by the other methods. These calculations missed their check against measurements. ωB97M-V's barriers are 13 kJ/mol (17%) off on average for molecules in water, and order 49 of 53 clearly different pairs rightly, but its differences are about as far off as the measured ones are large. Against films' etch rates it's 27 kJ/mol (30%) off for Si, Ge and their compounds, and 44 (54%) too low for metals' oxides. It orders only 24 of 35 clear pairs of films rightly, and wrongly makes nitride faster than silica in dilute HF, and Ge slower than Si in H₂O₂.", "The etchant's parts start together, and the cost of bringing them together from a dilute bath is left out."], "members": [{"member": "Si(OH)₃–SiH₃", "note": "Associative. Its zero leaves out the coming together of HF and HF from a dilute bath, whose free energy is +4 kJ/mol by ωB97M-V at 1 mol/L, from three waters round each.", "ωB97M-V": 78.6, "PBE0-D3(BJ)": 81.7, "r²SCAN-D4": 75.3, "LC-ωPBE-D3(BJ)": 100.0, "CCSD(T)": 88.3, "ωB97M-V in C-PCM": 90.0}, {"member": "Si(SiH₃)(OH)₂–SiH₃", "note": "Associative. Its zero leaves out the coming together of HF and HF from a dilute bath, whose free energy is +4 kJ/mol by ωB97M-V at 1 mol/L, from three waters round each.", "ωB97M-V": 74.7, "PBE0-D3(BJ)": 77.4, "r²SCAN-D4": 71.8, "LC-ωPBE-D3(BJ)": 94.7, "CCSD(T)": 86.9, "ωB97M-V in C-PCM": 85.1}, {"member": "Si(SiH₃)₂(OH)–SiH₃", "note": "Associative. Its zero leaves out the coming together of HF and HF from a dilute bath, whose free energy is +4 kJ/mol by ωB97M-V at 1 mol/L, from three waters round each.", "ωB97M-V": 104.3, "PBE0-D3(BJ)": 109.0, "r²SCAN-D4": 104.6, "LC-ωPBE-D3(BJ)": 122.0, "ωB97M-V in C-PCM": 118.0}], "agreement": {"margin": 4.0, "all methods": {"on_each_member's_sign": {"agree": 3, "disagree": 0}, "on_each_pair's_order": {"agree": 2, "disagree": 0, "too_close_to_tell": 1}}, "PBE0-D3(BJ) against ωB97M-V": {"on_each_member's_sign": {"agree": 3, "disagree": 0}, "on_each_pair's_order": {"agree": 2, "disagree": 0, "too_close_to_tell": 1}, "mean_difference": 3.5, "mean_absolute_difference_as_percent_of_the_mean_size": 4.1, "mean_absolute_difference_in_changes_between_members_as_percent_of_their_mean_size": 6.8}, "r²SCAN-D4 against ωB97M-V": {"on_each_member's_sign": {"agree": 3, "disagree": 0}, "on_each_pair's_order": {"agree": 2, "disagree": 0, "too_close_to_tell": 1}, "mean_difference": -1.97, "mean_absolute_difference_as_percent_of_the_mean_size": 2.5, "mean_absolute_difference_in_changes_between_members_as_percent_of_their_mean_size": 12.2}, "LC-ωPBE-D3(BJ) against ωB97M-V": {"on_each_member's_sign": {"agree": 3, "disagree": 0}, "on_each_pair's_order": {"agree": 2, "disagree": 0, "too_close_to_tell": 1}, "mean_difference": 19.7, "mean_absolute_difference_as_percent_of_the_mean_size": 22.9, "mean_absolute_difference_in_changes_between_members_as_percent_of_their_mean_size": 12.5}, "ωB97M-V in C-PCM against ωB97M-V": {"on_each_member's_sign": {"agree": 3, "disagree": 0}, "on_each_pair's_order": {"agree": 2, "disagree": 0, "too_close_to_tell": 1}, "mean_difference": 11.8, "mean_absolute_difference_as_percent_of_the_mean_size": 13.8, "mean_absolute_difference_in_changes_between_members_as_percent_of_their_mean_size": 11.1}, "CCSD(T) against ωB97M-V": {"on_each_member's_sign": {"agree": 2, "disagree": 0}, "on_each_pair's_order": {"agree": 0, "disagree": 0, "too_close_to_tell": 1}, "mean_difference": 11.0, "mean_absolute_difference_as_percent_of_the_mean_size": 14.3, "mean_absolute_difference_in_changes_between_members_as_percent_of_their_mean_size": null}}}, {"quantity": "the path's highest free energy above the separate reactants at 25 °C, in kJ/mol", "methods_and_checks": ["Each cluster is a free molecule, whose name gives the bond that breaks after a dash, or as atoms 1 and 2 of its SMILES, and one step's rate isn't a film's etch rate. The functionals' values are def2-TZVPD single points by PySCF 2.15.1, in SMD water unless another continuum is named, on B3LYP-D4's structures, which a learned potential proposed, and with B3LYP-D4's vibrations. Any CCSD(T) is Psi4 1.11's DLPNO, with MP2's correction to the basis limit and ωB97M-V's solvation. The separate reactants are the cluster alone, and the etchant with its waters, each at 1 mol/L but for water, which is pure. Every method's barrier is along the path whose top is the lowest found by ωB97M-V, though it may start from a minimum beside that path, and every method's highest free energy is on that same path, which needn't be the lowest by the other methods. These calculations missed their check against measurements. ωB97M-V's barriers are 13 kJ/mol (17%) off on average for molecules in water, and order 49 of 53 clearly different pairs rightly, but its differences are about as far off as the measured ones are large. Against films' etch rates it's 27 kJ/mol (30%) off for Si, Ge and their compounds, and 44 (54%) too low for metals' oxides. It orders only 24 of 35 clear pairs of films rightly, and wrongly makes nitride faster than silica in dilute HF, and Ge slower than Si in H₂O₂.", "The etchant's parts start together, and the cost of bringing them together from a dilute bath is left out."], "members": [{"member": "Si(OH)₃–SiH₃", "ωB97M-V": 78.6, "PBE0-D3(BJ)": 81.7, "r²SCAN-D4": 75.3, "LC-ωPBE-D3(BJ)": 100.0, "CCSD(T)": 88.3, "ωB97M-V in C-PCM": 90.0}, {"member": "Si(SiH₃)(OH)₂–SiH₃", "ωB97M-V": 74.7, "PBE0-D3(BJ)": 77.4, "r²SCAN-D4": 71.8, "LC-ωPBE-D3(BJ)": 94.7, "CCSD(T)": 86.9, "ωB97M-V in C-PCM": 85.1}, {"member": "Si(SiH₃)₂(OH)–SiH₃", "ωB97M-V": 104.3, "PBE0-D3(BJ)": 109.0, "r²SCAN-D4": 104.6, "LC-ωPBE-D3(BJ)": 122.0, "ωB97M-V in C-PCM": 118.0}], "agreement": {"margin": 4.0, "all methods": {"on_each_member's_sign": {"agree": 3, "disagree": 0}, "on_each_pair's_order": {"agree": 2, "disagree": 0, "too_close_to_tell": 1}}, "PBE0-D3(BJ) against ωB97M-V": {"on_each_member's_sign": {"agree": 3, "disagree": 0}, "on_each_pair's_order": {"agree": 2, "disagree": 0, "too_close_to_tell": 1}, "mean_difference": 3.5, "mean_absolute_difference_as_percent_of_the_mean_size": 4.1, "mean_absolute_difference_in_changes_between_members_as_percent_of_their_mean_size": 6.8}, "r²SCAN-D4 against ωB97M-V": {"on_each_member's_sign": {"agree": 3, "disagree": 0}, "on_each_pair's_order": {"agree": 2, "disagree": 0, "too_close_to_tell": 1}, "mean_difference": -1.97, "mean_absolute_difference_as_percent_of_the_mean_size": 2.5, "mean_absolute_difference_in_changes_between_members_as_percent_of_their_mean_size": 12.2}, "LC-ωPBE-D3(BJ) against ωB97M-V": {"on_each_member's_sign": {"agree": 3, "disagree": 0}, "on_each_pair's_order": {"agree": 2, "disagree": 0, "too_close_to_tell": 1}, "mean_difference": 19.7, "mean_absolute_difference_as_percent_of_the_mean_size": 22.9, "mean_absolute_difference_in_changes_between_members_as_percent_of_their_mean_size": 12.5}, "ωB97M-V in C-PCM against ωB97M-V": {"on_each_member's_sign": {"agree": 3, "disagree": 0}, "on_each_pair's_order": {"agree": 2, "disagree": 0, "too_close_to_tell": 1}, "mean_difference": 11.8, "mean_absolute_difference_as_percent_of_the_mean_size": 13.8, "mean_absolute_difference_in_changes_between_members_as_percent_of_their_mean_size": 11.1}, "CCSD(T) against ωB97M-V": {"on_each_member's_sign": {"agree": 2, "disagree": 0}, "on_each_pair's_order": {"agree": 0, "disagree": 0, "too_close_to_tell": 1}, "mean_difference": 11.0, "mean_absolute_difference_as_percent_of_the_mean_size": 14.3, "mean_absolute_difference_in_changes_between_members_as_percent_of_their_mean_size": null}}}]}